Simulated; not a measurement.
{"series": "Adsorption of compounds of Al on θ-TaN(0001), with a full layer of NH in the places of the next N", "what_changes": "the ligands", "about": "These values are gathered from the members' own records, and the series may have further members that aren't given here. A pair of members is compared in the methods that have both. The methods disagree on it if two put it in opposite orders, each by more than any stated margin, and it's otherwise too close to tell if one is within that margin. Signs are counted likewise. A percentage is null where the mean size is within the margin. Agreement between methods doesn't show that they're right.", "quantities": [{"quantity": "adsorption energy, in eV", "methods_and_checks": ["Plane-wave PAW DFT, with one adsorbate in a periodic slab's cell. A learned potential proposed the poses, r²SCAN+rVV10 relaxed the best, and the other functionals took its lowest structure, which they relaxed again on metals and left as it was elsewhere, so another form may be lower in them. Each value is for the lowest structure found in which the adsorbate stays whole, counted from the clean slab and the free adsorbate, and is negative for binding. A member that reacted in every start, or in effect in its lowest structure, is missing. Reactions weren't searched for and no barrier was calculated, so a member with no remark on a lower product may be only metastable too. Members can also differ in their cell, as each one's coverage shows, and unlike surfaces in their slab's thickness and in how fully they're ended."], "members": [{"member": "AlCl3", "note": "1.1 per nm²; Al bonded to the surface's N at 1.85 Å, hydrogen-bonded, with 1 N–H bond of the slab opened; counted from the monomer, though its vapour can be largely dimers; its class is unchecked against measurements", "r²SCAN+rVV10": -2.06, "rev-vdW-DF2": -1.8, "vdW-DF2": -1.43}, {"member": "AlMe2Cl", "note": "1.1 per nm²; Al bonded to the surface's N at 1.99 Å, hydrogen-bonded; counted from the monomer, though its vapour can be largely dimers; its class is unchecked against measurements", "r²SCAN+rVV10": -1.23, "rev-vdW-DF2": -0.99, "vdW-DF2": -0.67}, {"member": "AlMe3", "note": "1.1 per nm²; Al bonded to the surface's N at 2.05 Å; counted from the monomer, though its vapour can be largely dimers; its class is unchecked against measurements", "r²SCAN+rVV10": -0.9, "rev-vdW-DF2": -0.67, "vdW-DF2": -0.37}, {"member": "AlMe2(OiPr)", "note": "1.1 per nm²; Al bonded to the surface's N at 2.00 Å, hydrogen-bonded; counted from the monomer, though its vapour can be largely dimers; its class is unchecked against measurements", "r²SCAN+rVV10": -1.27, "rev-vdW-DF2": -1.0, "vdW-DF2": -0.67}, {"member": "AlEt3", "note": "1.1 per nm²; Al bonded to the surface's N at 2.06 Å; counted from the monomer, though its vapour can be largely dimers; its class is unchecked against measurements", "r²SCAN+rVV10": -1.06, "rev-vdW-DF2": -0.8, "vdW-DF2": -0.47}], "agreement": {"margin": 0.05, "all methods": {"on_each_member's_sign": {"agree": 5, "disagree": 0}, "on_each_pair's_order": {"agree": 9, "disagree": 0, "too_close_to_tell": 1}}, "rev-vdW-DF2 against r²SCAN+rVV10": {"on_each_member's_sign": {"agree": 5, "disagree": 0}, "on_each_pair's_order": {"agree": 9, "disagree": 0, "too_close_to_tell": 1}, "mean_difference": 0.252, "mean_absolute_difference_as_percent_of_the_mean_size": 19.3, "mean_absolute_difference_in_changes_between_members_as_percent_of_their_mean_size": 4.0}, "vdW-DF2 against r²SCAN+rVV10": {"on_each_member's_sign": {"agree": 5, "disagree": 0}, "on_each_pair's_order": {"agree": 9, "disagree": 0, "too_close_to_tell": 1}, "mean_difference": 0.582, "mean_absolute_difference_as_percent_of_the_mean_size": 44.6, "mean_absolute_difference_in_changes_between_members_as_percent_of_their_mean_size": 9.5}}}]}